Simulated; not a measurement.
{"formula": "Y2Pt9Al", "space_group": "Cmmm", "property": "Bader charges", "method": {"name": "r²SCAN, with Bader's analysis of the density", "program": "our DFT code", "known_error": "In our tests on over 100 crystals, our DFT code's and VASP's mean charges of an element differed by 0.01 e in the median, and by about 0.3 e at most, in perchlorates, where our DFT code's match a calculation with all the electrons."}, "notes": ["Sites are numbered by element in the order of the structure's list, and are given only where an element's atoms differ by 0.05 e or more.", "A Bader charge is not an oxidation state: in a salt it's usually smaller, and in an alloy it also counts how the atoms share the space.", "Our own script averages the atoms' charges, and gives any maximum of the density on a bond between two like atoms of a non-metal or metalloid to those atoms.", "Electrons between the atoms, as in an electride, count as an atom's unless the density has a maximum there.", "The values leave out spin–orbit coupling."], "structure": {"cell": {"a": 5.392, "b": 8.938, "c": 8.881}, "sites": [["Y", "4k", 0, 0, 0.2324], ["Pt", "2b", 0.5, 0, 0], ["Pt", "4e", 0.25, 0.25, 0], ["Pt", "4f", 0.25, 0.25, 0.5], ["Pt", "8n", 0, 0.3372, 0.2549], ["Al", "2c", 0.5, 0, 0.5]], "relaxed_in": "r²SCAN", "starting_structure": "a guess, made by putting other elements into a known structure and scaling its cell"}, "values": {"mean_charges_e": {"Y": 1.95, "Pt": -0.67, "Al": 2.12}, "charges_of_unlike_sites_e": {"Pt1": -0.37, "Pt2": -0.46, "Pt3": -0.85, "Pt4": -0.76}, "mean_basin_volumes_Å3": {"Y": 14.9, "Pt": 19.8, "Al": 5.8}}, "ground_state": {"method": "r²SCAN", "program": "our DFT code", "energy_above_hull_meV_per_atom": 43, "magnetic_order": "none"}, "run_times": {"this_property": ["Our DFT code, r²SCAN single point with Bader charges (12 atoms, 384 k-points): 76 s on 4 vCPUs (Intel Xeon)."]}}